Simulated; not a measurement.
{"formula": "Zr5CP3", "space_group": "P6_3/mcm", "property": "plasma frequency and Fermi velocity", "method": {"name": "r²SCAN", "program": "The DFT code and BoltzTraP2 26.3.1", "known_error": "In our tests on 28 metals, its plasma frequencies missed the measured ones by 13% in the median and were mostly too high, most of all in the magnets Fe and FeSn, at 1.7 and 2.6 times the measured."}, "notes": ["BoltzTraP2 interpolated the bands from 84 irreducible k-points. The sums over the Fermi surface are at 300 K, without spin–orbit coupling. The plasma frequency is Drude's, unscreened. All electrons are taken to have one mean free path λ, which isn't calculated. Correlations that make electrons heavier are left out."], "structure": {"cell": {"a": 7.746, "c": 5.66}, "sites": [["Zr", "4d", "1/3", "2/3", 0], ["Zr", "6g", 0.2368, 0, 0.25], ["C", "2b", 0, 0, 0], ["P", "6g", 0.5981, 0, 0.25]], "relaxed_in": "r²SCAN", "starting_structure": "a guess, made by putting other elements into another crystal's structure, and relaxing or resizing it with learned potentials"}, "values": {"plasma_frequency_eV": 2.48, "rms_fermi_velocity_1e5_m_per_s": 2.58, "resistivity_times_mean_free_path_1e-16_ohm_m2": 24.0, "lowest_plasma_frequency_eV": 2.09, "highest_plasma_frequency_eV": 3.11, "resistivity_times_mean_free_path_along_best_axis_1e-16_ohm_m2": 16.4, "resistivity_times_mean_free_path_along_worst_axis_1e-16_ohm_m2": 31.3}, "ground_state": {"method": "r²SCAN", "program": "dft", "energy_above_hull_meV_per_atom": 81, "magnetic_order": "none"}, "notes_on_the_results": {"notes": ["The plasma frequency is 2.09 eV in the ab plane and 3.11 along c, with a root mean square of 2.48. On their own k-mesh, these sums have 0.58 states per eV and atom at the Fermi level.", "The resistivity times λ is 31.3 × 10⁻¹⁶ Ω m² in the ab plane and 16.4 along c, with a harmonic mean of 24.0."]}, "run_times": {"this_property": ["r²SCAN single point with band energies, 3 runs (18 atoms, 175 k-points): from 7 s (bands at 35 k-points) to 23 s (bands at 320 k-points) on 16 vCPUs (AMD EPYC), summing to 41 s.", "BoltzTraP2, band interpolation and Boltzmann transport, 2 runs (18 atoms, 7 bands): 3 s (35 irreducible k-points) and 3 s (84 irreducible k-points) on 4 vCPUs (AMD EPYC).", "Together these used 11 vCPU-minutes."]}}